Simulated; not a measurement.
{"formula": "Ba2Ni3Si5", "space_group": "Ibam", "property": "plasma frequency and Fermi velocity", "method": {"name": "r²SCAN", "program": "The DFT code and BoltzTraP2 26.3.1", "known_error": "In our tests on 28 metals, its plasma frequencies missed the measured ones by 13% in the median and were mostly too high, most of all in the magnets Fe and FeSn, at 1.7 and 2.6 times the measured."}, "notes": ["BoltzTraP2 interpolated the bands from 1642 irreducible k-points. The sums over the Fermi surface are at 300 K, without spin–orbit coupling. The plasma frequency is Drude's, unscreened. All electrons are taken to have one mean free path λ, which isn't calculated. Correlations that make electrons heavier are left out."], "caution": "The crystal's structure or ground state is in some doubt; see the notes after the results.", "values": {"plasma_frequency_eV": 2.22, "rms_fermi_velocity_1e5_m_per_s": 3.02, "resistivity_times_mean_free_path_1e-16_ohm_m2": 33.6, "lowest_plasma_frequency_eV": 0.76, "highest_plasma_frequency_eV": 3.1, "resistivity_times_mean_free_path_along_best_axis_1e-16_ohm_m2": 17.5, "resistivity_times_mean_free_path_along_worst_axis_1e-16_ohm_m2": 203}, "structure": {"cell": {"a": 12.703, "b": 12.172, "c": 5.153}, "sites": [["Ba", "8j", 0.2217, 0.3635, 0], ["Ni", "4a", 0, 0, 0.25], ["Ni", "8j", 0.0374, 0.6513, 0], ["Si", "4b", 0.5, 0, 0.25], ["Si", "8g", 0, 0.1996, 0.25], ["Si", "8j", 0.1248, 0.0872, 0]], "relaxed_in": "r²SCAN", "starting_structure": "a guess, made by putting other elements into a known structure and scaling its cell"}, "ground_state": {"method": "r²SCAN", "program": "dft", "energy_above_hull_meV_per_atom": 120, "magnetic_order": "none"}, "notes_on_the_results": {"notes": ["The plasma frequency is 3.10 eV along c, 2.13 along b and 0.76 along a, with a root mean square of 2.22. On their own k-mesh, these sums have 0.41 states per eV and atom at the Fermi level.", "The resistivity times λ is 17.5 × 10⁻¹⁶ Ω m² along c, 36.5 along b and 203 along a, with a harmonic mean of 33.6.", "The remaining notes are on the crystal's structure and ground state.", "The crystal's relaxation moved far from the starting structure."]}, "run_times": {"this_property": ["r²SCAN single point with band energies, 10 runs (20 atoms, 135 k-points): from 15 s (bands at 44 k-points) to 96 s (bands at 320 k-points) on 16 vCPUs, summing to 8.2 min.", "BoltzTraP2, band interpolation and Boltzmann transport, 5 runs (20 atoms, 7 bands): from 2 s (44 irreducible k-points) to 13 s (1,642 irreducible k-points) on 4 vCPUs (AMD EPYC), summing to 24 s.", "Together these used 2.2 vCPU-hours."]}}